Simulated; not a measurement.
{"property": "nucleation of a metal on a surface: a small cluster, flat against heaped", "metal": "Ta", "atoms": 3, "substrate": "bare WC(0001), ending in W", "series": ["Ta clusters on bare WC(0001), ending in W, by the number of atoms", "Clusters of 3 atoms on bare WC(0001), ending in W, by the metal", "Clusters of 3 Ta atoms, by the substrate"], "slab": "The slab was cut from the bulk crystal, with 7 atomic layers, and W outermost on both sides. The lowest 3 are held at the bulk's places. Its cell has 84 atoms.", "method": "Plane-wave PAW DFT, with a dipole correction, a 3×3 k-mesh and 0.15 eV of Gaussian smearing, from which the energies are extrapolated to none. r²SCAN+rVV10 (cutoff 450 eV) chose the structures. RPBE (420 eV) and PBEsol (420 eV) relaxed those again wherever they give a value, with no wider search. All are on r²SCAN+rVV10's lattice. In the DFT code each final energy had a search for lower electronic states with collinear spins, which doesn't try every magnetic order. There is no spin–orbit, zero-point or thermal term, and no vibrations were calculated. The free atom is in each method's lowest state, which needn't be the real atom's.", "search": "The learned potentials PET-MAD-S v1.6.0 and PET-OMat-S v1.0.0 (with D3) and a third one relaxed 370 random, grown and altered starts, and any that split or came within 4.3 Å of its periodic image was dropped. r²SCAN+rVV10 at 450 eV on a 2×2 k-mesh shifted off Γ began to relax 10 of their low structures, and went on with 4, of which 3 had the full settings. A potential also chose some of the relaxations' steps, but every structure here ends on DFT's own forces (at most 0.06 eV/Å, or 0.08 in the other relaxed methods).", "definitions": "A cluster is heaped if an atom sits on top of others, or stands over 1.2 Å above one and clearly further from the slab, so an upright one counts. Any other is called flat, and can be tilted, puckered or even three-dimensional. Either may be a saddle. One under which a bond of the slab has parted counts apart, as reacted. Reactions, alloying and defects weren't searched for. But for their difference, the energies are of the lower of flat and heaped, and a positive binding is a gain.", "known_errors": "This method missed our own marks against measurements. In r²SCAN+rVV10, dimers' binding on metals had a median error of 47% (0.09 eV; always guessing the measured median gives 34%), too strong in 6 of 14, with the right sign in 10 of 11 changes over 0.1 eV. Lone atoms' binding, nearly all on metals, had a median error of 26% (0.53 eV; always guessing the measured median gives 15%), too strong in 21 of 26, with the right sign in 48 of 62 changes over 0.1 eV. Whether the flat cluster of six is the lower gave the observed wetting in 50 of 59 pairs, and wrongly said 'wets' in 9 and 'does not wet' in 0, while guessing that metals alone are wetted gets 50. No nitride, silica or passivated face was among these. A search of twice the effort from another seed, on 25 random pairs of this sort, ended over 0.1 eV lower for 8 of 129 structures and as much higher for 1 (by at most 1.2 eV, or 11% of that one's binding against free atoms). It found 6 forms that the first hadn't, and missed 3. With a denser mesh (and a metal one layer thicker) or a wider sheet, the binding per atom of 12 clusters of four against free atoms moved by at most 0.09 eV (2%). Heaped less flat moved by at most 0.11 eV (10% of its mean size), but for one case whose new search missed the lowest heap, by 2.0 eV.", "energies_eV": {"binding per atom, against lone adatoms": {"r²SCAN+rVV10": 0.54, "RPBE": 0.62, "PBEsol": 0.68}, "binding of the last atom, against a lone adatom": {"r²SCAN+rVV10": 1.1, "RPBE": 1.19, "PBEsol": 1.28}, "energy per atom over the bulk metal": {"r²SCAN+rVV10": 1.11, "RPBE": 1.02, "PBEsol": 1.1}, "binding per atom, against free atoms": {"r²SCAN+rVV10": 7.2, "RPBE": 6.46, "PBEsol": 7.84}}, "agreement_on_the_sign": {"binding per atom, against lone adatoms": "all 3 methods agree"}, "forms_not_found": {"heaped": "Of the heaped structures that r²SCAN+rVV10 followed, 1 became flat."}, "structures_in_r²SCAN+rVV10": {"surface_cell_ang": [[10.07, 0.0], [-5.04, 8.72]], "flat": {"shape": "planar", "raised_atoms": 0, "distances_between_neighbours_ang": [2.62, 2.7, 2.96], "each_atom's_nearest_in_the_slab_ang": ["W 2.55, W 2.65", "W 2.63, W 2.64, W 2.96", "W 2.58, W 2.58"], "heights_over_the_clean_slab's_highest_atom_but_H_ang": [2.15, 2.18, 2.15], "largest_move_of_a_slab_atom_but_H_ang": 0.06, "bader_charge_e": 0.53, "atoms'_Hirshfeld_moments_muB": [0.0, 0.0, 0.0], "moment_of_the_cell_muB": 0.0, "work_function_eV": 3.41, "binding_within_the_cluster_lifted_off_and_frozen_eV": 7.75, "binding_of_that_frozen_cluster_to_the_slab_eV": 13.84, "distance_to_its_periodic_image_ang": 7.6, "atoms_from_its_middle_ang": ["Ta 0.82 -1.46 -0.01", "Ta 0.66 1.49 0.02", "Ta -1.47 -0.04 -0.01"], "nearest_slab_atoms_ang": ["W 1.12 -0.02 -2.10", "W -1.37 -1.52 -2.12", "W -1.38 1.44 -2.12", "W 1.13 2.91 -2.15", "W 1.12 -2.99 -2.15", "W -3.92 -0.04 -2.14"]}}, "lone_adatom": {"binding_against_the_free_atom_eV": {"r²SCAN+rVV10": 6.66, "RPBE": 5.84, "PBEsol": 7.16}, "in_r²SCAN+rVV10": {"each_atom's_nearest_in_the_slab_ang": ["W 2.59, W 2.60, W 2.60"], "heights_over_the_clean_slab's_highest_atom_but_H_ang": [1.96], "largest_move_of_a_slab_atom_but_H_ang": 0.05, "bader_charge_e": 0.34, "atoms'_Hirshfeld_moments_muB": [0.0], "moment_of_the_cell_muB": 0.0, "work_function_eV": 4.11}}, "free_atom's_unpaired_electrons": {"r²SCAN+rVV10": 3.0, "RPBE": 3.0, "PBEsol": 3.0}, "bulk_metal_cohesive_energy_eV": {"r²SCAN+rVV10": 8.31, "RPBE": 7.48, "PBEsol": 8.93}, "clean_slab_in_r²SCAN+rVV10": {"work_function_eV": 5.18}, "other_runs": "Those of the lone adatom, the clean slab and the other references are in this pair's record of two atoms, and each smaller cluster's in its own.", "run_times": ["relaxations with a learned potential, and not DFT, 3 runs (87 atoms): 1 to 11 s each on one shared H100.", "search for a cluster's structures on the learned potential PET-MAD-S v1.6.0 (87 atoms): 696 s on 8 vCPUs (AMD EPYC).", "search for a cluster's structures on the learned potential PET-OMat-S v1.0.0 (87 atoms): 345 s on 8 vCPUs (AMD EPYC).", "r²SCAN+rVV10 points of a first look at a cluster, in the DFT code, 7 runs (87 atoms): 104 to 123 s each on 8 vCPUs (AMD EPYC 9755, Intel Xeon).", "r²SCAN+rVV10 points of a first look at a cluster (first steps chosen on PET-MAD-S v1.6.0, corrected to them), in the DFT code (87 atoms): 111 s on 8 vCPUs (AMD EPYC 9755).", "r²SCAN+rVV10 points of a first look at a cluster (first steps chosen on PET-OMat-S v1.0.0, corrected to them), in the DFT code, 2 runs (87 atoms): 103 to 162 s each on 8 vCPUs (AMD EPYC 9755).", "r²SCAN+rVV10 points that relax a cluster, with the search for lower states, in the DFT code, 4 runs (87 atoms): 694 to 2,344 s each on 16 vCPUs (AMD EPYC, Intel Xeon 6975P-C, Intel Xeon Platinum 8259CL).", "RPBE points that relax a cluster, with the search for lower states, in the DFT code (87 atoms): 390 s on 16 vCPUs (AMD EPYC).", "PBEsol points that relax a cluster, with the search for lower states, in the DFT code (87 atoms): 312 s on 16 vCPUs (Intel Xeon).", "r²SCAN+rVV10 single points of a cluster lifted off its slab, with the search for lower states, in the DFT code (3 atoms): 197 s on 8 vCPUs (AMD EPYC)."]}